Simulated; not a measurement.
{"material": "Fd-3m Si(110) on P-4m2 CdZnTe₂(100) [zincblende (110)]", "family": "junctions of semiconductors and insulators", "design": {"substrate": "CdZnTe2", "film": "Si", "fit": 1}, "method": "One abrupt interface between two stoichiometric slabs in vacuum, at 0 K, with the film strained to the substrate. Indices are on the axes of each space group's standard setting. Each crystal was relaxed beforehand in r²SCAN+rVV10 in VASP. The learned potential PET-MAD ranked its faces and endings, and with D3 chose the arrangement, and but for magnetic metals and some other magnets set the film's thinning and inner displacements and each slab's far face, which DFT holds as they are. r²SCAN+rVV10 in our DFT code (PAW, 480 eV, dipole correction) relaxed up to 6 Å on each side of the interface, and the same atoms of each slab alone, for up to three pairs of endings. The values are those of the pair with the highest work of separation less the cost of its two cuts, which is the potential's less what the bare slabs gain in DFT. Band edges are those of the unstrained bulk crystals in HSE06, plus any spin–orbit shift from r²SCAN in VASP, lined up by the atoms' potentials in each slab's middle, and followed to the interface along any field there.", "check_against_measurements": {"summary": "The valence offsets were compared with published measurements on 103 pairs, whatever face was measured, and the conduction offsets on 40, many of them derived from measured gaps. They were 0.91 and 0.93 eV off (root mean square). Half of the valence offsets were within 0.38 eV, but 19 missed by over 1 eV, and the worst by 3.9 eV. Sorted afterwards, those with a face that is said to be made neutral by a partly filled plane, or with a warning of a field, did no better than predicting no change, and those with a gap of over 6 eV were about 1.2 eV off. The work and the dipole are unchecked. About a fifth of the library was added after this comparison: most of its magnets, ordered alloys and semimetals, every crystal of over 24 atoms, and those with Pr, Nd or a noble gas.", "properties": {"valence offset": {"bar": "missed, with a mean error in a change of 0.92 eV, against a bar of 0.35 and 1.76 for predicting no change", "least_change_taken_as_resolved": "0.95 eV"}, "conduction offset": {"bar": "missed, with a mean error in a change of 0.70 eV, against a bar of 0.35 and 1.42 for predicting no change", "least_change_taken_as_resolved": "0.95 eV"}}}, "known_limit": "Our DFT code often warns that a k-mesh, which is shifted off Γ, lacks the crystal's symmetry. For 107 bulk crystals with that warning, the HSE06 gaps were within 0.1 eV of VASP's. Its effect on the slabs is untested.", "warnings": ["Under this face, CdZnTe₂'s ordered cell has planes with unlike shares of Cd and Zn, where a random alloy's are alike. So its bare levels and the values belong to this ordering and ending, and needn't be the alloy's.", "CdZnTe₂ is a small ordered cell, which stands for a crystal whose mixed atoms are usually disordered. Its gap and band edges may differ from a random one's by a few tenths of an eV.", "Nothing tests how far the two crystals would react in time, or whether this interface could be grown. Other faces, endings or oxygen contents can give very different values."], "caution": "Some of these results are doubtful; see the notes after them.", "substrate": {"formula": "CdZnTe2", "space_group": "P-4m2", "lattice_lengths_A": [4.431, 4.431, 6.381], "face": "(100)", "cells_in_the_ending": 1, "outer_planes_before_relaxing": "ZnTe, CdTe at 2.2 Å", "on_the_relaxed_bare_face": "each element's outermost atom lies at a depth of 0.0 Å for Te, 0.8 Å for Zn and 2.3 Å for Cd", "hse06_gap_eV": 1.53, "r2scan_rvv10_gap_without_spin_orbit_coupling_eV": 1.36, "spin_orbit_coupling_included": true, "bare_ionisation_energy_eV": 5.42, "bare_electron_affinity_eV": 3.89}, "film": {"formula": "Si", "space_group": "Fd-3m", "lattice_lengths_A": [5.431, 5.431, 5.431], "face": "(110)", "cells_in_the_ending": 1, "outer_planes_before_relaxing": "Si₂, Si₂ at 1.9 Å", "note": "The lattice lengths are the unstrained crystal's, and the bare levels the strained film's.", "hse06_gap_eV": 1.12, "r2scan_rvv10_gap_without_spin_orbit_coupling_eV": 0.72, "spin_orbit_coupling_included": false, "bare_ionisation_energy_eV": 5.57, "bare_electron_affinity_eV": 4.46}, "fit": "4 cells of Si(110) on 3 of CdZnTe₂(100), with [1-10] along [011], in 84.8 Å² and 164 atoms; the film is strained by +1.8% and −0.1% in the plane and −0.2% along its normal", "values": {"valence_offset_eV": 0.46, "conduction_offset_eV": 0.05, "work_of_separation_J_per_m2": 1.29, "shortest_distance_across_A": 2.33, "interface_dipole_eV": 0.61, "alignment": "between types I and II, as the two conduction edges are nearly level"}, "standard_errors": {}, "definitions": {"valence_offset_eV": "The film's valence edge less the substrate's.", "conduction_offset_eV": "The film's conduction edge less the substrate's.", "work_of_separation_J_per_m2": "The energy to part the interface into two relaxed slabs, with the film still strained.", "shortest_distance_across_A": "The shortest distance between an atom of the substrate and one of the film.", "interface_dipole_eV": "How far joining raises the film's levels against the substrate's, from where a common vacuum level puts them."}, "search": ["the learned potential PET-MAD, with D3's dispersion, relaxed 32 placings of 2 pairs of endings, and has a work of separation of 1.27 J/m² for this one", "CdZnTe₂ ends, before relaxing and in one cell of its face, in ZnTe, CdTe at 2.2 Å", "Si ends, before relaxing and in one cell of its face, in Si₂, Si₂ at 1.9 Å", "CdZnTe₂'s indices are on its ordered cell's axes, and its (100) is the (110) face of its parent zincblende", "the far face of Si, away from the interface, is capped with hydrogen, which the count of atoms includes"], "other_endings": ["in the same DFT with CdZnTe₂ ending in CdTe, ZnTe at 2.2 Å, which ranks 0.06 J/m² behind: valence offset +0.49 eV, conduction offset +0.08 eV, dipole +0.75 eV and work of separation 1.23 J/m², with a bare ionisation energy of 5.32 eV for CdZnTe₂ and Si–Cd nearest across (its joined cell's furthest atom, of Cd, moved 1.18 Å; less sure, for states deep in a bare slab's gap and the start of a reaction or of mixing)"], "bonding": "shortest distance across 2.33 Å (Si–Zn, the film's atom first); contacts within 1.17 times their covalent radii and 0.7 Å of both atoms' shortest: Si–Zn 4.7 per nm² at 2.33–2.42 Å, Si–Te 4.7 per nm² at 2.52–2.71 Å", "structure": {"cell_A": [[4.431, 6.381, 0.0], [-8.861, 6.381, 0.0], [0.0, 0.0, 57.6]], "symbols": "Cd Te Zn Te Cd Te Zn Te Cd Te Zn Te Cd Te Zn Te Cd Te Zn Te Cd Te Zn Te Cd Te Zn Te Cd Te Zn Te Cd Te Zn Te Cd Te Zn Te Cd Te Zn Te Cd Te Zn Te Cd Te Zn Te Cd Te Zn Te Cd Te Zn Te Si Si Si Si Si Si Si Si Si Si Si Si Si Si Si Si Si Si Si Si Si Si Si Si H H Si Si Si Si Si Si Si Si Si Si Si Si Si Si Si Si Si Si Si Si Si Si Si Si H H Si Si Si Si Si Si Si Si Si Si Si Si Si Si Si Si Si Si Si Si Si Si Si Si H H Si Si Si Si Si Si Si Si Si Si Si Si Si Si Si Si Si Si Si Si Si Si Si Si H H", "substrate_atoms": 60, "positions_from_the_learned_potential_A": [[-4.43, 5.92, 7.32], [-2.22, 10.85, 6.6], [-2.22, 9.61, 8.91], [-4.43, 8.13, 8.97], [-4.43, 6.38, 11.17], [-2.22, 11.03, 11.17], [-2.22, 9.57, 13.39], [-4.43, 8.11, 13.39], [-4.43, 6.38, 15.6], [-2.22, 11.03, 15.6], [-2.22, 9.57, 17.82], [-4.43, 8.11, 17.82], [-4.43, 6.38, 20.03], [-2.22, 11.03, 20.03], [-2.24, 9.58, 22.28], [-4.42, 8.05, 22.34], [-4.48, 6.4, 24.65], [-2.2, 10.99, 24.61], [-2.29, 10.76, 27.3], [-4.35, 7.9, 27.16], [-4.43, 12.3, 7.32], [2.21, 4.46, 6.6], [2.21, 3.23, 8.91], [-0.0, 1.75, 8.97], [0.0, 0.0, 11.17], [2.22, 4.65, 11.17], [2.22, 3.19, 13.39], [0.0, 1.73, 13.39], [0.0, 0.0, 15.6], [2.22, 4.65, 15.6], [2.22, 3.19, 17.82], [0.0, 1.73, 17.82], [0.0, 0.0, 20.03], [2.22, 4.65, 20.03], [-6.63, 9.46, 22.13], [-0.03, 1.73, 22.24], [-4.35, 12.69, 24.36], [2.29, 4.6, 24.29], [1.54, 3.82, 26.61], [-0.19, 1.82, 26.48], [-0.0, 5.92, 7.32], [-2.22, 4.46, 6.6], [-2.22, 3.23, 8.91], [-0.0, 8.13, 8.97], [0.0, 6.38, 11.17], [-2.22, 4.65, 11.17], [-2.22, 3.19, 13.39], [-0.0, 8.11, 13.39], [0.0, 6.38, 15.6], [-2.22, 4.65, 15.6], [-2.22, 3.19, 17.82], [-0.0, 8.11, 17.82], [0.0, 6.38, 20.03], [-2.22, 4.65, 20.03], [-2.24, 3.2, 22.19], [-0.01, 8.15, 22.22], [0.08, 6.28, 24.3], [-2.22, 4.75, 24.32], [-2.24, 3.52, 26.63], [0.22, 8.14, 26.36], [1.03, 4.89, 49.77], [1.05, 7.24, 49.77], [-4.5, 11.26, 47.89], [2.16, 4.06, 47.89], [1.04, 4.87, 45.98], [1.04, 7.25, 45.98], [-4.5, 11.25, 44.07], [2.15, 4.06, 44.07], [1.04, 4.87, 42.16], [1.04, 7.25, 42.16], [-4.5, 11.25, 40.24], [2.15, 4.06, 40.24], [1.04, 4.87, 38.33], [1.04, 7.25, 38.33], [-4.5, 11.25, 36.41], [2.15, 4.06, 36.41], [1.04, 4.87, 34.5], [1.04, 7.25, 34.5], [-4.55, 11.26, 32.61], [2.09, 4.09, 32.55], [1.04, 4.87, 30.56], [1.03, 7.24, 30.52], [-4.21, 11.28, 28.68], [2.39, 4.15, 28.75], [1.74, 4.41, 51.0], [0.35, 7.72, 51.0], [-3.4, 8.08, 49.77], [-3.38, 10.43, 49.77], [-0.07, 8.07, 47.89], [-2.28, 7.25, 47.89], [-3.39, 8.06, 45.98], [-3.39, 10.44, 45.98], [-0.07, 8.06, 44.07], [-2.28, 7.25, 44.07], [-3.39, 8.06, 42.16], [-3.39, 10.44, 42.16], [-0.07, 8.06, 40.24], [-2.28, 7.25, 40.24], [-3.39, 8.06, 38.33], [-3.39, 10.44, 38.33], [-0.07, 8.06, 36.41], [-2.28, 7.25, 36.41], [-3.39, 8.06, 34.5], [-3.39, 10.44, 34.5], [0.01, 8.05, 32.54], [-2.2, 7.23, 32.63], [-3.38, 8.07, 30.81], [-3.4, 10.46, 30.74], [-0.4, 8.12, 28.8], [-2.53, 7.07, 28.87], [-2.69, 7.6, 51.0], [-4.08, 10.91, 51.0], [-1.18, 1.7, 49.77], [-1.16, 4.05, 49.77], [-6.71, 8.07, 47.89], [-0.06, 0.87, 47.89], [-1.17, 1.68, 45.98], [-1.17, 4.06, 45.98], [-6.71, 8.06, 44.07], [-0.06, 0.87, 44.07], [-1.17, 1.68, 42.16], [-1.17, 4.06, 42.16], [-6.71, 8.06, 40.24], [-0.06, 0.87, 40.24], [-1.17, 1.68, 38.33], [-1.17, 4.06, 38.33], [-6.71, 8.06, 36.41], [-0.06, 0.87, 36.41], [-1.17, 1.68, 34.5], [-1.17, 4.06, 34.5], [-6.78, 8.1, 32.63], [-0.12, 0.87, 32.54], [-1.14, 1.7, 30.54], [-1.22, 4.07, 30.55], [-6.35, 8.17, 28.96], [0.31, 0.87, 28.81], [-0.47, 1.22, 51.0], [-1.87, 4.53, 51.0], [-5.61, 4.89, 49.77], [-5.59, 7.24, 49.77], [-2.28, 4.88, 47.89], [-4.49, 4.06, 47.89], [-5.6, 4.87, 45.98], [-5.6, 7.25, 45.98], [-2.28, 4.87, 44.07], [-4.49, 4.06, 44.07], [-5.6, 4.87, 42.16], [-5.6, 7.25, 42.16], [-2.28, 4.87, 40.24], [-4.49, 4.06, 40.24], [-5.6, 4.87, 38.33], [-5.6, 7.25, 38.33], [-2.28, 4.87, 36.41], [-4.49, 4.06, 36.41], [-5.6, 4.87, 34.5], [-5.6, 7.25, 34.5], [-2.23, 4.86, 32.56], [-4.44, 4.04, 32.63], [-5.64, 4.87, 30.83], [-5.53, 7.21, 30.89], [-2.53, 4.72, 28.66], [-4.83, 4.1, 28.82], [-4.91, 4.41, 51.0], [-6.3, 7.72, 51.0]], "relaxed_positions_A": [[-4.43, 5.92, 7.32], [-2.22, 10.85, 6.6], [-2.22, 9.61, 8.91], [-4.43, 8.13, 8.97], [-4.43, 6.38, 11.17], [-2.22, 11.03, 11.17], [-2.22, 9.57, 13.39], [-4.43, 8.11, 13.39], [-4.43, 6.38, 15.6], [-2.22, 11.03, 15.6], [-2.22, 9.57, 17.82], [-4.43, 8.11, 17.82], [-4.43, 6.38, 20.03], [-2.22, 11.03, 20.03], [-2.24, 9.57, 22.28], [-4.42, 8.04, 22.34], [-4.5, 6.38, 24.67], [-2.21, 10.96, 24.61], [-2.28, 10.78, 27.33], [-4.38, 7.89, 27.15], [-4.43, 12.3, 7.32], [2.21, 4.46, 6.6], [2.21, 3.23, 8.91], [-0.0, 1.75, 8.97], [0.0, 0.0, 11.17], [2.22, 4.65, 11.17], [2.22, 3.19, 13.39], [0.0, 1.73, 13.39], [0.0, 0.0, 15.6], [2.22, 4.65, 15.6], [2.22, 3.19, 17.82], [0.0, 1.73, 17.82], [0.0, 0.0, 20.03], [2.22, 4.65, 20.03], [-6.63, 9.45, 22.14], [-0.03, 1.72, 22.24], [-4.34, 12.68, 24.38], [2.3, 4.59, 24.27], [1.53, 3.81, 26.6], [-0.19, 1.81, 26.47], [-0.0, 5.92, 7.32], [-2.22, 4.46, 6.6], [-2.22, 3.23, 8.91], [-0.0, 8.13, 8.97], [0.0, 6.38, 11.17], [-2.22, 4.65, 11.17], [-2.22, 3.19, 13.39], [0.0, 8.11, 13.39], [0.0, 6.38, 15.6], [-2.22, 4.65, 15.6], [-2.22, 3.19, 17.82], [0.0, 8.11, 17.82], [0.0, 6.38, 20.03], [-2.22, 4.65, 20.03], [-2.24, 3.2, 22.21], [-0.01, 8.13, 22.22], [0.1, 6.28, 24.32], [-2.22, 4.77, 24.31], [-2.22, 3.54, 26.62], [0.22, 8.17, 26.35], [1.03, 4.89, 49.78], [1.06, 7.25, 49.79], [-4.5, 11.26, 47.9], [2.16, 4.07, 47.9], [1.04, 4.88, 45.99], [1.05, 7.26, 45.99], [-4.5, 11.26, 44.09], [2.15, 4.06, 44.09], [1.04, 4.88, 42.17], [1.05, 7.25, 42.17], [-4.5, 11.26, 40.25], [2.15, 4.06, 40.26], [1.04, 4.88, 38.34], [1.05, 7.25, 38.34], [-4.5, 11.26, 36.42], [2.15, 4.06, 36.42], [1.04, 4.88, 34.51], [1.05, 7.25, 34.51], [-4.55, 11.26, 32.61], [2.09, 4.09, 32.56], [1.03, 4.87, 30.56], [1.03, 7.24, 30.52], [-4.23, 11.27, 28.67], [2.37, 4.14, 28.74], [1.74, 4.42, 51.01], [0.35, 7.73, 51.01], [-3.4, 8.08, 49.78], [-3.38, 10.44, 49.79], [-0.07, 8.07, 47.9], [-2.27, 7.26, 47.9], [-3.39, 8.07, 45.99], [-3.38, 10.45, 45.99], [-0.06, 8.07, 44.09], [-2.28, 7.25, 44.09], [-3.39, 8.07, 42.17], [-3.39, 10.44, 42.17], [-0.06, 8.07, 40.25], [-2.28, 7.25, 40.26], [-3.39, 8.07, 38.34], [-3.39, 10.44, 38.34], [-0.06, 8.07, 36.42], [-2.28, 7.25, 36.42], [-3.39, 8.07, 34.51], [-3.39, 10.44, 34.51], [0.01, 8.05, 32.55], [-2.2, 7.24, 32.63], [-3.38, 8.07, 30.8], [-3.41, 10.47, 30.74], [-0.4, 8.14, 28.79], [-2.53, 7.08, 28.85], [-2.69, 7.61, 51.01], [-4.08, 10.92, 51.01], [-1.18, 1.7, 49.78], [-1.16, 4.06, 49.79], [-6.71, 8.07, 47.9], [-0.06, 0.88, 47.9], [-1.17, 1.69, 45.99], [-1.17, 4.07, 45.99], [-6.71, 8.07, 44.09], [-0.06, 0.87, 44.09], [-1.17, 1.68, 42.17], [-1.17, 4.06, 42.17], [-6.71, 8.07, 40.25], [-0.06, 0.87, 40.26], [-1.17, 1.68, 38.34], [-1.17, 4.06, 38.34], [-6.71, 8.07, 36.42], [-0.06, 0.87, 36.42], [-1.17, 1.68, 34.51], [-1.17, 4.06, 34.51], [-6.78, 8.1, 32.64], [-0.12, 0.88, 32.55], [-1.15, 1.71, 30.55], [-1.22, 4.07, 30.55], [-6.37, 8.17, 28.97], [0.29, 0.86, 28.81], [-0.47, 1.23, 51.01], [-1.87, 4.54, 51.01], [-5.61, 4.89, 49.78], [-5.59, 7.25, 49.79], [-2.28, 4.88, 47.9], [-4.49, 4.07, 47.9], [-5.6, 4.88, 45.99], [-5.6, 7.26, 45.99], [-2.28, 4.88, 44.09], [-4.49, 4.06, 44.09], [-5.6, 4.88, 42.17], [-5.6, 7.25, 42.17], [-2.28, 4.88, 40.25], [-4.49, 4.06, 40.26], [-5.6, 4.88, 38.34], [-5.6, 7.25, 38.34], [-2.28, 4.88, 36.42], [-4.49, 4.06, 36.42], [-5.6, 4.88, 34.51], [-5.6, 7.25, 34.51], [-2.23, 4.86, 32.56], [-4.44, 4.04, 32.64], [-5.63, 4.86, 30.83], [-5.53, 7.22, 30.89], [-2.52, 4.73, 28.65], [-4.81, 4.12, 28.8], [-4.9, 4.42, 51.01], [-6.3, 7.73, 51.01]], "largest_force_eV_per_A": 0.024}, "notes_on_the_results": {"warnings": ["Alone, the slab of Si has states deep in its gap, as a face that isn't fully reconstructed does. Its bare levels, the dipole and the work may therefore be far from a real surface's, and so may the line-up where the crystals hardly bond.", "The joined cell has rearranged, moving an atom of Zn in CdZnTe₂ by 1.4 Å, and another search could end elsewhere.", "The crystals have begun to react or mix, and the values include that. These atoms have lost at least half of their shortest bonds to their own crystal, and are bonded to the other: 1 Zn of CdZnTe₂ (from Te to Si) and 1 Te of CdZnTe₂ (from Zn to Si)."]}, "run_times": ["structure search with the learned potential PET-MAD and D3 (164 atoms): 352 s on 16 vCPUs (AMD EPYC).", "r²SCAN+rVV10 potentials and edges of a bulk crystal in our DFT code, 2 runs (2 to 4 atoms): 5 s each on 16 vCPUs (AMD EPYC, Intel Xeon).", "HSE06 band edges of a bulk crystal in our DFT code, 2 runs (2 to 4 atoms): 6 to 8 s each on 16 vCPUs (AMD EPYC, Intel Xeon).", "r²SCAN+rVV10 relaxation of a slab in our DFT code, 5 runs (60 to 164 atoms): 37 to 179 s each on 16 vCPUs (AMD EPYC, Intel Xeon).", "r²SCAN+rVV10 single point of a slab in our DFT code, 5 runs (60 to 164 atoms): 54 to 388 s each on 16 vCPUs (AMD EPYC, Intel Xeon)."]}